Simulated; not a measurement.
{"formula": "Mg3Pt2In", "space_group": "Fd-3m", "property": "orbital make-up of the electronic states", "method": {"name": "r²SCAN, with Löwdin's projections of the states", "program": "our DFT code", "known_error": "In our tests on 61 crystals, our DFT code and VASP agreed within 0.05 eV on a centre and 1 point on a share nine times in ten, but another choice of orbitals often changes a share by 10 to 60% of itself, and typically moves a centre by 0.1 eV, or by 0.3 for an early metal's d and 0.7 for a metal's p."}, "notes": ["Our DFT code projects the states on free atoms' orbitals, made orthogonal by Löwdin's method, and our own script averages over energy, so counts and shares are approximate.", "A shell's centre is the mean energy of the middle 80% of its filled states, over all its element's atoms, and its marks are the means around their 10% and 90% points. Its count includes its share of the bonds, so a formally empty shell has one too.", "Energies are from the Fermi level, and states are counted down to −12 eV, or −17 for In 5s and In 5p. A shell may have gaps between its marks, so its centre is a mean and needn't be a level. Weight in a distant band can pull a mark far out, and the centre too.", "Densities of states are of both spins, and are converged to about 5%, except beside narrow peaks and in dips. Those at the Fermi level are averaged over about 0.1 eV, so beside a steep edge they take in its tail.", "These states are calculated without spin–orbit coupling, which would split In 5p and Pt 5d."], "caution": "Some of these results are doubtful; see the notes after them.", "structure": {"origin_choice": 2, "cell": {"a": 12.197}, "sites": [["Mg", "48f", 0.426, 0.125, 0.125], ["Pt", "32e", 0.2255, 0.2255, 0.2255], ["In", "16c", 0, 0, 0]], "relaxed_in": "r²SCAN", "starting_structure": "a guess, made by putting other elements into another crystal's structure, and relaxing or resizing it with learned potentials"}, "values": {"filled_shells": {"Pt 5d": {"electrons_per_atom": 9.3, "centre_eV": -3.31, "lower_mark_eV": -4.4, "upper_mark_eV": -2.4}, "In 5s": {"electrons_per_atom": 1.4, "centre_eV": -5.98, "lower_mark_eV": -8.8, "upper_mark_eV": -1.1}, "In 5p": {"electrons_per_atom": 2.7, "centre_eV": -3.67, "lower_mark_eV": -6.5, "upper_mark_eV": -0.4}}, "states_at_the_fermi_level_per_eV_per_atom": 0.4, "mean_states_per_eV_per_atom_in_ranges_from_the_fermi_level": {"−1.5 to 0 eV": 0.3, "−0.3 to 0 eV": 0.39, "0 to 0.3 eV": 0.29, "0 to 1.5 eV": 0.26}, "shares_at_the_fermi_level_percent": {"In 5p": 35, "Pt 5d": 20, "In 5s": 3, "the rest": 42}, "states_at_the_fermi_level_per_eV_per_atom_of_its_element": {"Pt 5d": 0.24, "In 5s": 0.076, "In 5p": 0.86}}, "ground_state": {"method": "r²SCAN", "program": "our DFT code", "energy_above_hull_meV_per_atom": 37, "magnetic_order": "none"}, "notes_on_the_results": {"notes": ["Within 1.5 eV of the Fermi level the density of states, per eV and atom and averaged over about 0.1 eV, is highest (0.41) at −0.05 eV. It stays above half of that from −1.03 to +0.93 eV. Within 1.5 eV of the Fermi level it is lowest (0.16) at +1.20 eV.", "The rest of the states lies in shells that aren't named, such as most elements' outer s, or in no orbital, as between the atoms. At the Fermi level it is so large that the named shells are a poor description. Most metals' empty p shells aren't projected on, so their neighbours' counts and shares take in part of that weight."]}, "run_times": {"this_property": ["Our DFT code, r²SCAN single point with density of states (24 atoms, 5×5×5 k-mesh, 10×10×10 k-mesh for the density of states): 15 s on 16 vCPUs (AMD EPYC)."]}}